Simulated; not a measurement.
{"material": "C2/m TaSb₂(10-1) on I4/mmm Sr₄As₂O(001)", "family": "metals on semiconductors and insulators", "design": {"substrate": "Sr4As2O", "film": "TaSb2", "fit": 1}, "method": "One abrupt interface between two stoichiometric slabs in vacuum, at 0 K, with the film strained to the substrate. Indices are on the axes of each space group's standard setting. Each crystal was relaxed beforehand in r²SCAN+rVV10 in VASP. The learned potential PET-MAD ranked its faces and endings, and with D3 chose the arrangement, and but for magnetic metals and some other magnets set the film's thinning and inner displacements and each slab's far face, which DFT holds as they are. r²SCAN+rVV10 in our DFT code (PAW, 480 eV, dipole correction) relaxed up to 6 Å on each side of the interface, and the same atoms of each slab alone, for up to three pairs of endings. The values are those of the pair with the highest work of separation less the cost of its two cuts, which is the potential's less what the bare slabs gain in DFT. Band edges are those of the unstrained bulk crystals in HSE06, plus any spin–orbit shift from r²SCAN in VASP, lined up by the atoms' potentials in each slab's middle, and followed to the interface along any field there.", "check_against_measurements": {"summary": "The barriers were compared with published measurements on 249 pairs, whatever face was measured and with a pair's two barriers related by its measured gap, and were 0.45 eV off for electrons and 0.53 for holes (root mean square), with the largest misses on wide gaps. Their differences between two substrates under one metal beat predicting none, though for electrons only narrowly without the gaps of over 5 eV, but those between two metals on one substrate didn't: they were 0.44 eV off against 0.38, though 70% of those measured at 0.2 eV or more had the right sign. The works were compared with those of 62 pairs, mostly from liquid drops on ceramics or glass and then raised by 28% (the median by which the solid metals' calculated surface energies exceed their liquids' measured surface tensions), and were 0.76 J/m² too high on average, most of all on nitrides, SiC and diamond, and their differences were worse than predicting none (1.04 against 0.54 J/m²). The dipole is unchecked. Where two metals' barriers were calculated to differ by 0.65 eV or more, the measured difference was typically a third of that, so a ranking of metals is the calculation's, and may not hold in real contacts. The 25 electron barriers that were calculated at 0.6 eV or less, with 1.5 eV or more for holes, were 0.5 eV too low on average. About a fifth of the library was added after this comparison: most of its magnets, ordered alloys and semimetals, every crystal of over 24 atoms, and those with Pr, Nd or a noble gas. Eleven electron barriers with those metals, seven of them Cr's, were then 0.77 eV off, or 0.43 without Cr on BN, which was 2.2 eV too low. Three more were stopped unfinished.", "properties": {"electron barrier": {"bar": "missed, with an error in a change of substrate of 0.63 eV, against a bar of 0.40 and 1.31 for predicting no change", "least_change_taken_as_resolved": "0.65 eV"}, "hole barrier": {"bar": "missed, with an error in a change of substrate of 0.80 eV, against a bar of 0.40 and 1.71 for predicting no change", "least_change_taken_as_resolved": "0.8 eV"}}, "failed": {"a barrier's change between two metals on one substrate": "an error of 0.44 eV, against a bar of 0.40 and 0.38 for predicting no change", "work of separation": "an error in a change of 1.04 J/m², against a bar of 0.45 and 0.54 for predicting no change"}}, "known_limit": "Against measurements of liquid metals on crystals with a gap, this method's works of separation did worse than predicting no change. They are those of ideal, clean faces, and can be many times the measured ones, above all on diamond, SiC and nitrides. Our DFT code often warns that a k-mesh, which is shifted off Γ, lacks the crystal's symmetry. For 107 bulk crystals with that warning, the HSE06 gaps were within 0.1 eV of VASP's. Its effect on the slabs is untested.", "warnings": ["Nothing tests how far the two crystals would react in time, or whether this interface could be grown. Other faces, endings or oxygen contents can give very different values."], "caution": "Some of these results are doubtful; see the notes after them.", "substrate": {"formula": "Sr4As2O", "space_group": "I4/mmm", "lattice_lengths_A": [4.839, 4.839, 16.302], "face": "(001)", "cells_in_the_ending": 1, "outer_planes_before_relaxing": "Sr, As at 0.6 Å, Sr₂O at 2.8 Å", "on_the_relaxed_bare_face": "each element's outermost atom lies at a depth of 0.0 Å for Sr, 0.5 Å for As and 2.6 Å for O", "hse06_gap_eV": 1.75, "r2scan_rvv10_gap_without_spin_orbit_coupling_eV": 1.52, "spin_orbit_coupling_included": true, "bare_ionisation_energy_eV": 3.72, "bare_electron_affinity_eV": 1.97}, "film": {"formula": "TaSb2", "space_group": "C2/m", "lattice_lengths_A": [10.245, 3.672, 8.328], "face": "(10-1)", "cells_in_the_ending": 1, "outer_planes_before_relaxing": "Sb, Sb at 0.7 Å, Ta at 1.3 Å, Ta at 1.9 Å", "on_the_relaxed_bare_face": "each element's outermost atom lies at a depth of 0.0 Å for Sb and 1.4 Å for Ta", "note": "The lattice lengths are the unstrained crystal's, and the bare levels the strained film's.", "bare_work_function_eV": 4.87}, "fit": "4 cells of TaSb₂(10-1) on 6 of Sr₄As₂O(001), with [101] along [010], in 140.5 Å² and 198 atoms; the film is strained by +3.3% and −1.2% in the plane and −0.5% along its normal", "values": {"electron_barrier_eV": 1.07, "hole_barrier_eV": 0.68, "work_of_separation_J_per_m2": 0.84, "shortest_distance_across_A": 2.66, "interface_dipole_eV": 1.82}, "standard_errors": {}, "definitions": {"electron_barrier_eV": "The substrate's conduction edge less the Fermi level.", "hole_barrier_eV": "The Fermi level less the substrate's valence edge.", "work_of_separation_J_per_m2": "The energy to part the interface into two relaxed slabs, with the film still strained.", "shortest_distance_across_A": "The shortest distance between an atom of the substrate and one of the film.", "interface_dipole_eV": "How far joining raises the film's levels against the substrate's, from where a common vacuum level puts them."}, "search": ["the learned potential PET-MAD, with D3's dispersion, relaxed 32 placings, and has a work of separation of 0.99 J/m² for this one", "Sr₄As₂O ends, before relaxing and in one cell of its face, in Sr, As at 0.6 Å, Sr₂O at 2.8 Å", "TaSb₂ ends, before relaxing and in one cell of its face, in Sb, Sb at 0.7 Å, Ta at 1.3 Å, Ta at 1.9 Å"], "other_endings": [], "bonding": "shortest distance across 2.66 Å (Sb–As, the film's atom first); contacts within 1.17 times their covalent radii and 0.7 Å of both atoms' shortest: Sb–As 2.1 per nm² at 2.66–2.78 Å, Sb–Sr 9.3 per nm² at 3.15–3.75 Å, Ta–Sr 2.8 per nm² at 3.58–3.78 Å", "structure": {"cell_A": [[9.678, 0.0, 0.0], [0.0, 14.517, 0.0], [0.0, 0.0, 48.0]], "symbols": "Sr As Sr Sr O As Sr Sr As Sr Sr O As Sr Sr As Sr Sr O As Sr Sr As Sr Sr O As Sr Sr As Sr Sr O As Sr Sr As Sr Sr O As Sr Sr As Sr Sr O As Sr Sr As Sr Sr O As Sr Sr As Sr Sr O As Sr Sr As Sr Sr O As Sr Sr As Sr Sr O As Sr Sr As Sr Sr O As Sr Sr As Sr Sr O As Sr Sr As Sr Sr O As Sr Sr As Sr Sr O As Sr Sr As Sr Sr O As Sr Sr As Sr Sr O As Sr Sr As Sr Sr O As Sr Sb Sb Ta Ta Sb Sb Sb Sb Ta Ta Sb Sb Sb Sb Ta Ta Sb Sb Sb Sb Ta Ta Sb Sb Sb Sb Ta Ta Sb Sb Sb Sb Ta Ta Sb Sb Sb Sb Ta Ta Sb Sb Sb Sb Ta Ta Sb Sb Sb Sb Ta Ta Sb Sb Sb Sb Ta Ta Sb Sb Sb Sb Ta Ta Sb Sb Sb Sb Ta Ta Sb Sb", "substrate_atoms": 126, "positions_from_the_learned_potential_A": [[0.0, 0.01, 6.62], [2.42, 2.41, 7.16], [2.42, 14.52, 9.35], [9.68, 2.42, 9.36], [9.68, 14.52, 9.23], [2.42, 2.42, 11.61], [4.84, 4.84, 12.22], [2.42, 2.42, 14.73], [0.0, 0.0, 15.33], [0.0, 2.42, 17.55], [2.42, 0.0, 17.55], [2.42, 2.42, 17.55], [0.0, 0.0, 19.76], [2.42, 2.42, 20.37], [0.0, 0.0, 22.88], [2.42, 2.42, 23.49], [2.47, 0.04, 25.64], [9.64, 2.42, 25.58], [9.67, 0.01, 25.62], [2.35, 2.42, 27.76], [5.55, 4.9, 29.44], [0.0, 4.85, 6.62], [2.42, 7.25, 7.16], [2.42, 4.84, 9.35], [9.68, 7.26, 9.36], [9.68, 4.84, 9.23], [2.42, 7.26, 11.61], [4.84, 9.68, 12.22], [2.42, 7.26, 14.73], [0.0, 4.84, 15.33], [0.0, 7.26, 17.55], [2.42, 4.84, 17.55], [2.42, 7.26, 17.55], [0.0, 4.84, 19.76], [2.42, 7.26, 20.37], [0.0, 4.84, 22.88], [2.42, 7.26, 23.49], [2.47, 4.8, 25.64], [9.66, 7.24, 25.61], [9.66, 4.82, 25.62], [2.34, 7.06, 27.81], [5.48, 9.68, 29.19], [0.0, 9.68, 6.62], [2.42, 12.09, 7.16], [2.42, 9.68, 9.35], [9.68, 12.1, 9.36], [9.68, 9.68, 9.23], [2.42, 12.1, 11.61], [4.84, 14.52, 12.22], [2.42, 12.1, 14.73], [0.0, 9.68, 15.33], [0.0, 12.1, 17.55], [2.42, 9.68, 17.55], [2.42, 12.1, 17.55], [0.0, 9.68, 19.76], [2.42, 12.1, 20.37], [0.0, 9.68, 22.88], [2.42, 12.1, 23.49], [2.48, 9.68, 25.81], [9.66, 12.11, 25.63], [0.03, 9.67, 25.77], [2.36, 12.33, 27.82], [5.49, 14.38, 29.36], [4.84, 0.01, 6.62], [7.25, 2.41, 7.16], [7.26, 14.52, 9.35], [4.84, 2.42, 9.36], [4.84, 14.52, 9.23], [7.26, 2.42, 11.61], [9.68, 4.84, 12.22], [7.26, 2.42, 14.73], [4.84, 0.0, 15.33], [4.84, 2.42, 17.55], [7.26, 0.0, 17.55], [7.26, 2.42, 17.55], [4.84, 0.0, 19.76], [7.26, 2.42, 20.37], [4.84, 0.0, 22.88], [7.26, 2.42, 23.49], [7.22, 14.49, 25.65], [4.89, 2.42, 25.82], [4.86, 0.03, 25.34], [7.34, 2.42, 28.02], [0.02, 4.81, 28.36], [4.84, 4.85, 6.62], [7.25, 7.25, 7.16], [7.26, 4.84, 9.35], [4.84, 7.26, 9.36], [4.84, 4.84, 9.23], [7.26, 7.26, 11.61], [9.68, 9.68, 12.22], [7.26, 7.26, 14.73], [4.84, 4.84, 15.33], [4.84, 7.26, 17.55], [7.26, 4.84, 17.55], [7.26, 7.26, 17.55], [4.84, 4.84, 19.76], [7.26, 7.26, 20.37], [4.84, 4.84, 22.88], [7.26, 7.26, 23.49], [7.22, 4.87, 25.65], [4.84, 7.23, 25.78], [4.86, 4.81, 25.34], [7.24, 7.23, 27.82], [9.66, 9.63, 28.35], [4.84, 9.68, 6.62], [7.25, 12.09, 7.16], [7.26, 9.68, 9.35], [4.84, 12.1, 9.36], [4.84, 9.68, 9.23], [7.26, 12.1, 11.61], [9.68, 14.52, 12.22], [7.26, 12.1, 14.73], [4.84, 9.68, 15.33], [4.84, 12.1, 17.55], [7.26, 9.68, 17.55], [7.26, 12.1, 17.55], [4.84, 9.68, 19.76], [7.26, 12.1, 20.37], [4.84, 9.68, 22.88], [7.26, 12.1, 23.49], [7.22, 9.68, 25.65], [4.83, 12.12, 25.76], [4.83, 9.67, 25.42], [7.23, 12.11, 27.81], [0.02, 0.04, 28.38], [4.67, 13.37, 41.38], [8.52, 13.37, 40.86], [6.53, 11.56, 39.95], [3.49, 0.67, 39.41], [1.19, 13.36, 39.14], [5.28, 13.37, 38.11], [8.04, 0.67, 37.53], [2.36, 0.66, 36.81], [0.22, 13.36, 36.24], [6.76, 13.38, 35.54], [4.58, 0.69, 35.01], [8.65, 11.55, 34.33], [1.69, 13.36, 33.75], [5.72, 13.35, 32.77], [3.48, 11.53, 32.47], [0.48, 0.59, 31.81], [8.16, 13.21, 31.06], [2.36, 13.2, 30.46], [4.67, 2.48, 41.38], [8.52, 2.48, 40.86], [6.53, 0.67, 39.95], [3.49, 4.3, 39.41], [1.19, 2.48, 39.14], [5.28, 2.48, 38.11], [8.04, 4.3, 37.53], [2.36, 4.29, 36.81], [0.22, 2.47, 36.24], [6.77, 2.48, 35.5], [4.58, 4.26, 35.0], [8.64, 0.66, 34.26], [1.64, 2.48, 33.7], [5.72, 2.47, 32.62], [3.45, 0.65, 32.38], [0.48, 4.36, 31.8], [8.24, 2.46, 30.86], [2.28, 2.47, 30.43], [4.67, 6.11, 41.38], [8.52, 6.11, 40.86], [6.53, 4.3, 39.95], [3.49, 7.92, 39.41], [1.19, 6.11, 39.14], [5.28, 6.11, 38.11], [8.04, 7.93, 37.53], [2.36, 7.92, 36.81], [0.22, 6.1, 36.24], [6.76, 6.09, 35.54], [4.6, 7.91, 35.08], [8.64, 4.29, 34.26], [1.68, 6.11, 33.75], [5.72, 6.12, 32.77], [3.45, 4.3, 32.38], [0.49, 7.97, 31.91], [8.17, 6.27, 31.04], [2.36, 6.25, 30.45], [4.67, 9.74, 41.38], [8.52, 9.74, 40.86], [6.53, 7.93, 39.95], [3.49, 11.55, 39.41], [1.19, 9.74, 39.14], [5.28, 9.74, 38.11], [8.04, 11.56, 37.53], [2.36, 11.55, 36.81], [0.22, 9.73, 36.24], [6.77, 9.73, 35.57], [4.6, 11.56, 35.08], [8.65, 7.91, 34.32], [1.71, 9.73, 33.8], [5.73, 9.73, 32.81], [3.48, 7.93, 32.47], [0.49, 11.5, 31.91], [8.14, 9.74, 31.13], [2.42, 9.73, 30.52]], "relaxed_positions_A": [[0.0, 0.01, 6.62], [2.42, 2.41, 7.16], [2.42, 14.52, 9.35], [9.68, 2.42, 9.36], [9.68, 14.52, 9.23], [2.42, 2.42, 11.61], [4.84, 4.84, 12.22], [2.42, 2.42, 14.73], [0.0, 0.0, 15.33], [0.0, 2.42, 17.55], [2.42, 0.0, 17.55], [2.42, 2.42, 17.55], [0.0, 0.0, 19.76], [2.42, 2.42, 20.37], [0.0, 0.0, 22.88], [2.42, 2.42, 23.49], [2.47, 0.04, 25.64], [9.64, 2.42, 25.56], [9.67, 0.02, 25.64], [2.34, 2.43, 27.8], [5.56, 4.92, 29.37], [0.0, 4.85, 6.62], [2.42, 7.25, 7.16], [2.42, 4.84, 9.35], [9.68, 7.26, 9.36], [9.68, 4.84, 9.23], [2.42, 7.26, 11.61], [4.84, 9.68, 12.22], [2.42, 7.26, 14.73], [0.0, 4.84, 15.33], [0.0, 7.26, 17.55], [2.42, 4.84, 17.55], [2.42, 7.26, 17.55], [0.0, 4.84, 19.76], [2.42, 7.26, 20.37], [0.0, 4.84, 22.88], [2.42, 7.26, 23.49], [2.47, 4.81, 25.64], [9.65, 7.25, 25.61], [9.67, 4.83, 25.64], [2.36, 7.04, 27.86], [5.47, 9.68, 29.19], [0.0, 9.68, 6.62], [2.42, 12.09, 7.16], [2.42, 9.68, 9.35], [9.68, 12.1, 9.36], [9.68, 9.68, 9.23], [2.42, 12.1, 11.61], [4.84, 14.52, 12.22], [2.42, 12.1, 14.73], [0.0, 9.68, 15.33], [0.0, 12.1, 17.55], [2.42, 9.68, 17.55], [2.42, 12.1, 17.55], [0.0, 9.68, 19.76], [2.42, 12.1, 20.37], [0.0, 9.68, 22.88], [2.42, 12.1, 23.49], [2.49, 9.68, 25.77], [9.65, 12.11, 25.63], [0.04, 9.68, 25.75], [2.37, 12.35, 27.86], [5.51, 14.39, 29.31], [4.84, 0.01, 6.62], [7.25, 2.41, 7.16], [7.26, 14.52, 9.35], [4.84, 2.42, 9.36], [4.84, 14.52, 9.23], [7.26, 2.42, 11.61], [9.68, 4.84, 12.22], [7.26, 2.42, 14.73], [4.84, 0.0, 15.33], [4.84, 2.42, 17.55], [7.26, 0.0, 17.55], [7.26, 2.42, 17.55], [4.84, 0.0, 19.76], [7.26, 2.42, 20.37], [4.84, 0.0, 22.88], [7.26, 2.42, 23.49], [7.22, 14.48, 25.62], [4.88, 2.42, 25.79], [4.85, 0.03, 25.34], [7.31, 2.42, 27.99], [0.02, 4.79, 28.33], [4.84, 4.85, 6.62], [7.25, 7.25, 7.16], [7.26, 4.84, 9.35], [4.84, 7.26, 9.36], [4.84, 4.84, 9.23], [7.26, 7.26, 11.61], [9.68, 9.68, 12.22], [7.26, 7.26, 14.73], [4.84, 4.84, 15.33], [4.84, 7.26, 17.55], [7.26, 4.84, 17.55], [7.26, 7.26, 17.55], [4.84, 4.84, 19.76], [7.26, 7.26, 20.37], [4.84, 4.84, 22.88], [7.26, 7.26, 23.49], [7.22, 4.87, 25.63], [4.84, 7.23, 25.75], [4.85, 4.81, 25.33], [7.24, 7.25, 27.81], [9.68, 9.66, 28.34], [4.84, 9.68, 6.62], [7.25, 12.09, 7.16], [7.26, 9.68, 9.35], [4.84, 12.1, 9.36], [4.84, 9.68, 9.23], [7.26, 12.1, 11.61], [9.68, 14.52, 12.22], [7.26, 12.1, 14.73], [4.84, 9.68, 15.33], [4.84, 12.1, 17.55], [7.26, 9.68, 17.55], [7.26, 12.1, 17.55], [4.84, 9.68, 19.76], [7.26, 12.1, 20.37], [4.84, 9.68, 22.88], [7.26, 12.1, 23.49], [7.22, 9.68, 25.64], [4.84, 12.12, 25.74], [4.83, 9.68, 25.4], [7.23, 12.1, 27.79], [0.0, 0.06, 28.33], [4.63, 13.36, 41.42], [8.48, 13.36, 40.91], [6.5, 11.55, 40.0], [3.45, 0.66, 39.46], [1.16, 13.36, 39.18], [5.24, 13.36, 38.15], [8.01, 0.66, 37.58], [2.32, 0.65, 36.85], [0.18, 13.35, 36.29], [6.74, 13.37, 35.58], [4.58, 0.68, 35.02], [8.64, 11.54, 34.37], [1.7, 13.35, 33.79], [5.73, 13.32, 32.76], [3.46, 11.52, 32.51], [0.52, 0.57, 31.85], [8.19, 13.19, 31.0], [2.35, 13.22, 30.5], [4.63, 2.47, 41.42], [8.48, 2.48, 40.91], [6.5, 0.66, 40.0], [3.45, 4.29, 39.46], [1.16, 2.47, 39.18], [5.24, 2.48, 38.15], [8.01, 4.29, 37.58], [2.32, 4.28, 36.85], [0.18, 2.46, 36.29], [6.74, 2.47, 35.54], [4.58, 4.26, 35.01], [8.64, 0.65, 34.32], [1.66, 2.47, 33.71], [5.74, 2.47, 32.62], [3.46, 0.64, 32.39], [0.51, 4.36, 31.84], [8.28, 2.46, 30.88], [2.25, 2.46, 30.46], [4.63, 6.1, 41.42], [8.48, 6.1, 40.91], [6.5, 4.29, 40.0], [3.45, 7.92, 39.46], [1.16, 6.1, 39.18], [5.24, 6.11, 38.15], [8.01, 7.92, 37.58], [2.32, 7.91, 36.85], [0.18, 6.09, 36.29], [6.74, 6.09, 35.58], [4.59, 7.9, 35.1], [8.64, 4.28, 34.31], [1.69, 6.09, 33.78], [5.73, 6.14, 32.75], [3.46, 4.3, 32.39], [0.52, 7.96, 31.96], [8.2, 6.28, 30.99], [2.35, 6.22, 30.5], [4.63, 9.73, 41.42], [8.48, 9.73, 40.91], [6.5, 7.92, 40.0], [3.45, 11.55, 39.46], [1.16, 9.73, 39.18], [5.24, 9.73, 38.15], [8.01, 11.55, 37.58], [2.32, 11.54, 36.85], [0.18, 9.72, 36.29], [6.74, 9.73, 35.6], [4.59, 11.55, 35.1], [8.64, 7.91, 34.37], [1.68, 9.73, 33.85], [5.71, 9.73, 32.81], [3.45, 7.93, 32.51], [0.52, 11.5, 31.96], [8.17, 9.74, 31.1], [2.42, 9.72, 30.56]], "largest_force_eV_per_A": 0.043}, "notes_on_the_results": {"warnings": ["TaSb₂ has few states at its Fermi level, which its faces, strain or doping can therefore move, and it's calculated without spin–orbit coupling.", "The crystals have begun to react or mix, and the values include that. These atoms have lost at least half of their shortest bonds to their own crystal, and are bonded to the other: 3 Sr of Sr₄As₂O (from O to Sb)."]}, "run_times": ["structure search with the learned potential PET-MAD and D3 (198 atoms): 316 s on 16 vCPUs (AMD EPYC).", "r²SCAN+rVV10 potentials and edges of a bulk crystal in our DFT code (7 atoms): 9 s on 16 vCPUs (Intel Xeon).", "HSE06 band edges of a bulk crystal in our DFT code (7 atoms): 8 s on 16 vCPUs (AMD EPYC).", "r²SCAN+rVV10 relaxation of a slab in our DFT code, 3 runs (72 to 198 atoms): 198 to 957 s each on 16 vCPUs (AMD EPYC).", "r²SCAN+rVV10 single point of a slab in our DFT code (198 atoms): 571 s on 60 vCPUs (Intel Xeon).", "r²SCAN+rVV10 single point of a slab in our DFT code, 2 runs (72 to 126 atoms): 88 to 407 s each on 16 vCPUs (AMD EPYC)."]}